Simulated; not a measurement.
{"material": "P-6m2 NbN(10-10) on R-3m RbErO₂(0001)", "family": "metals on semiconductors and insulators", "design": {"substrate": "RbErO2", "film": "NbN P-6m2", "fit": 1}, "method": "One abrupt interface between two stoichiometric slabs in vacuum, at 0 K, with the film strained to the substrate. Each crystal was relaxed beforehand in r²SCAN+rVV10 in VASP. The learned potential PET-MAD ranked its faces and endings, and with D3 chose the arrangement, and but for a ferromagnet set the film's thinning and inner displacements and each slab's far face, which DFT holds as they are. r²SCAN+rVV10 in our DFT code (PAW, 480 eV, dipole correction) relaxed up to 6 Å on each side of the interface, and the same atoms of each slab alone, for up to three pairs of endings. The values are those of the pair with the highest work of separation less what its two cuts cost in the potential. Band edges are those of the unstrained bulk crystals in HSE06, plus any spin–orbit shift from r²SCAN in VASP, lined up by the atoms' potentials in each slab's middle, and followed to the interface along any field there.", "check_against_measurements": {"summary": "The barriers were compared with published measurements on 249 pairs, whatever face was measured and with a pair's two barriers related by its measured gap, and were 0.45 eV off for electrons and 0.53 for holes (root mean square), with the largest misses on wide gaps. Their differences between two substrates under one metal beat predicting none, though for electrons only narrowly without the gaps of over 5 eV, but those between two metals on one substrate didn't: they were 0.44 eV off against 0.38, though 70% of those measured at 0.2 eV or more had the right sign. The works were compared with those of 62 pairs, mostly from liquid drops on ceramics or glass and then raised by 28% (the median by which the solid metals' calculated surface energies exceed their liquids' measured surface tensions), and were 0.76 J/m² too high on average, most of all on nitrides, SiC and diamond, and their differences were worse than predicting none (1.04 against 0.54 J/m²). The dipole is unchecked. Where two metals' barriers were calculated to differ by 0.65 eV or more, the measured difference was typically a third of that, so a ranking of metals is the calculation's, and may not hold in real contacts. The 25 electron barriers that were calculated at 0.6 eV or less, with 1.5 eV or more for holes, were 0.5 eV too low on average. About a fifth of the library was added after this comparison: most of its magnets, ordered alloys and semimetals, every crystal of over 24 atoms, and those with Pr, Nd or a noble gas. Eleven electron barriers with those metals, seven of them Cr's, were then 0.77 eV off, or 0.43 without Cr on BN, which was 2.2 eV too low. Three more were stopped unfinished.", "properties": {"electron barrier": {"bar": "missed, with an error in a change of substrate of 0.63 eV, against a bar of 0.40 and 1.31 for predicting no change", "least_change_taken_as_resolved": "0.65 eV"}, "hole barrier": {"bar": "missed, with an error in a change of substrate of 0.80 eV, against a bar of 0.40 and 1.71 for predicting no change", "least_change_taken_as_resolved": "0.8 eV"}}, "failed": {"a barrier's change between two metals on one substrate": "an error of 0.44 eV, against a bar of 0.40 and 0.38 for predicting no change", "work of separation": "an error in a change of 1.04 J/m², against a bar of 0.45 and 0.54 for predicting no change"}}, "warnings": ["The 4f electrons of Er are held in the core, as for a trivalent atom.", "Nothing tests whether the two crystals would react, or whether this interface could be grown. Other faces, endings or oxygen contents can give very different values."], "caution": "Some of these results are doubtful; see the notes after them.", "substrate": {"formula": "RbErO2", "space_group": "R-3m", "lattice_lengths_A": [3.425, 3.425, 19.4], "face": "(0001)", "cells_in_the_ending": 2, "outer_planes_before_relaxing": "Rb, O₂ at 2.1 Å", "hse06_gap_eV": 5.09, "spin_orbit_coupling_included": true, "bare_ionisation_energy_eV": 2.19, "bare_electron_affinity_eV": -2.9}, "film": {"formula": "NbN", "space_group": "P-6m2", "lattice_lengths_A": [2.948, 2.948, 2.873], "face": "(10-10)", "cells_in_the_ending": 1, "outer_planes_before_relaxing": "N, Nb at 0.9 Å, N at 2.6 Å", "bare_work_function_eV": 5.58}, "fit": "12 cells of NbN(10-10) on 10 of RbErO₂(0001), with [1-21-9] along [5-1-40], in 101.6 Å² and 240 atoms; the film is strained by +0.6% and −0.7% in the plane and +0.1% along its normal", "values": {"electron_barrier_eV": 4.37, "hole_barrier_eV": 0.72, "work_of_separation_J_per_m2": 0.62, "shortest_distance_across_A": 3.25, "interface_dipole_eV": 4.11}, "standard_errors": {}, "definitions": {"electron_barrier_eV": "The substrate's conduction edge less the Fermi level.", "hole_barrier_eV": "The Fermi level less the substrate's valence edge.", "work_of_separation_J_per_m2": "The energy to part the interface into two relaxed slabs, with the film still strained.", "shortest_distance_across_A": "The shortest distance between an atom of the substrate and one of the film.", "interface_dipole_eV": "How far joining raises the film's levels against the substrate's, from where a common vacuum level puts them."}, "search": ["the learned potential PET-MAD, with D3's dispersion, relaxed 32 placings, and has a work of separation of 0.79 J/m² for this one", "RbErO₂(0001) is made neutral by a partly filled outer plane, and ends, before relaxing and in 2 cells of its face, in Rb, O₂ at 2.1 Å", "NbN ends, before relaxing and in one cell of its face, in N, Nb at 0.9 Å, N at 2.6 Å", "the potential has no spin, and was given Y in place of Er"], "other_endings": [], "bonding": "shortest distance across 3.25 Å (N–Rb, the film's atom first); contacts within 1.17 times their covalent radii and 0.7 Å of both atoms' shortest: N–Rb 5.9 per nm² at 3.25–3.33 Å, Nb–Rb 5.9 per nm² at 3.56–3.85 Å", "structure": {"cell_A": [[-1.712, -8.898, 0.0], [10.274, -5.932, 0.0], [0.0, 0.0, 46.08]], "symbols": "Rb O O Er Er O O Rb Rb O O Er Er O O Rb Rb O O Er Er O O Rb Rb O O Er Er O O Rb Rb O O Er Er O O Rb Rb O O Er Er O O Rb Rb O O Er Er O O Rb Rb O O Er Er O O Rb Rb O O Er Er O O Rb Rb O O Er Er O O Rb Rb O O Er Er O O Rb Rb O O Er Er O O Rb Rb O O Er Er O O Rb Rb O O Er Er O O Rb Rb O O Er Er O O Rb Nb N Nb N Nb N Nb N Nb N Nb N Nb N Nb N Nb N Nb N Nb N Nb N Nb N Nb N Nb N Nb N Nb N Nb N Nb N Nb N Nb N Nb N Nb N Nb N Nb N Nb N Nb N Nb N Nb N Nb N Nb N Nb N Nb N Nb N Nb N Nb N Nb N Nb N Nb N Nb N Nb N Nb N Nb N Nb N Nb N Nb N Nb N Nb N Nb N Nb N Nb N Nb N Nb N Nb N Nb N Nb N Nb N Nb N Nb N Nb N", "substrate_atoms": 120, "positions_from_the_learned_potential_A": [[5.01, -3.04, 6.64], [3.47, -3.93, 8.59], [6.78, -3.99, 8.48], [5.14, -10.87, 9.58], [5.12, -4.95, 9.73], [3.45, -11.85, 10.87], [3.39, -5.95, 10.82], [5.14, -12.85, 12.92], [3.42, -3.95, 12.92], [5.14, -4.94, 15.02], [5.14, -10.88, 15.02], [3.42, -5.93, 16.15], [3.42, -11.86, 16.15], [5.14, -12.85, 17.28], [3.42, -3.95, 17.28], [5.14, -10.88, 19.39], [5.14, -4.94, 19.39], [5.12, -2.97, 21.35], [6.88, -11.84, 21.4], [3.42, -3.96, 22.67], [5.15, -12.85, 22.55], [5.1, -10.9, 23.65], [5.19, -4.91, 23.73], [3.51, -11.82, 25.68], [1.58, -8.97, 6.64], [0.04, -9.86, 8.59], [3.36, -9.92, 8.48], [3.43, -7.9, 9.58], [3.41, -1.98, 9.73], [1.73, -8.88, 10.87], [1.67, -2.98, 10.82], [3.42, -9.89, 12.92], [0.0, -9.89, 12.92], [3.42, -1.98, 15.02], [3.42, -7.91, 15.02], [1.71, -2.97, 16.15], [1.71, -8.9, 16.15], [3.42, -9.89, 17.28], [0.0, -9.89, 17.28], [3.42, -7.91, 19.39], [1.71, -10.88, 19.39], [1.69, -8.91, 21.36], [5.17, -8.88, 21.4], [1.7, -0.99, 22.68], [3.44, -9.88, 22.55], [3.38, -7.93, 23.66], [1.77, -10.84, 23.73], [1.8, -8.84, 25.72], [-0.13, -6.01, 6.64], [8.6, -12.82, 8.59], [1.65, -6.96, 8.48], [1.72, -4.94, 9.58], [-0.01, -7.91, 9.73], [0.02, -5.92, 10.87], [10.24, -5.95, 10.82], [1.71, -6.92, 12.92], [8.56, -12.85, 12.92], [-0.0, -7.91, 15.02], [1.71, -4.94, 15.02], [-1.71, -8.9, 16.15], [0.0, -5.93, 16.15], [1.71, -6.92, 17.28], [8.56, -12.85, 17.28], [1.71, -4.94, 19.39], [0.0, -7.91, 19.39], [-0.02, -5.94, 21.35], [3.46, -5.91, 21.4], [8.55, -12.86, 22.69], [1.72, -6.92, 22.55], [1.68, -4.96, 23.64], [0.06, -7.87, 23.74], [0.15, -5.83, 25.69], [8.43, -8.97, 6.64], [6.89, -9.86, 8.59], [-0.07, -3.99, 8.48], [0.01, -1.97, 9.58], [8.55, -10.88, 9.73], [8.58, -8.88, 10.87], [6.81, -11.88, 10.82], [0.0, -3.95, 12.92], [6.85, -9.89, 12.92], [8.56, -10.88, 15.02], [-0.0, -1.98, 15.02], [6.85, -11.86, 16.15], [8.56, -8.9, 16.15], [0.0, -3.95, 17.28], [6.85, -9.89, 17.28], [0.0, -1.98, 19.39], [8.56, -10.88, 19.39], [8.54, -8.91, 21.36], [1.74, -2.94, 21.4], [6.84, -9.89, 22.68], [0.01, -3.95, 22.54], [-0.04, -2.0, 23.66], [8.62, -10.84, 23.73], [8.64, -8.87, 25.7], [6.72, -6.01, 6.64], [5.18, -6.89, 8.59], [8.5, -6.96, 8.48], [6.85, -13.84, 9.58], [6.84, -7.91, 9.73], [6.87, -5.92, 10.87], [5.1, -8.92, 10.82], [8.56, -6.92, 12.92], [5.14, -6.92, 12.92], [6.85, -7.91, 15.02], [8.56, -4.94, 15.02], [5.14, -8.9, 16.15], [6.85, -5.93, 16.15], [8.56, -6.92, 17.28], [5.14, -6.92, 17.28], [6.85, -13.84, 19.39], [6.85, -7.91, 19.39], [6.83, -5.94, 21.36], [-1.68, -8.88, 21.41], [5.13, -6.93, 22.68], [8.57, -6.92, 22.56], [8.52, -4.96, 23.66], [6.9, -7.88, 23.74], [6.96, -5.87, 25.72], [3.14, -6.6, 39.44], [3.71, -8.59, 38.6], [4.42, -7.35, 36.92], [4.99, -9.33, 36.06], [3.14, -6.61, 34.35], [3.71, -8.59, 33.5], [4.43, -7.35, 31.8], [5.0, -9.33, 30.94], [5.71, -8.09, 29.19], [3.7, -8.59, 28.55], [0.57, -5.12, 39.44], [1.14, -7.1, 38.6], [1.85, -5.87, 36.92], [2.42, -7.84, 36.06], [0.57, -5.13, 34.35], [1.14, -7.11, 33.5], [1.86, -5.87, 31.8], [2.43, -7.84, 30.95], [3.14, -6.61, 29.19], [1.14, -7.11, 28.55], [8.28, -9.57, 39.44], [8.85, -11.55, 38.6], [-0.72, -4.38, 36.92], [-0.14, -6.36, 36.06], [8.28, -9.58, 34.35], [8.85, -11.55, 33.5], [-0.71, -4.39, 31.8], [-0.14, -6.36, 30.95], [0.58, -5.12, 29.22], [8.86, -11.55, 28.56], [5.71, -8.09, 39.44], [6.28, -10.07, 38.6], [6.99, -8.83, 36.92], [7.56, -10.81, 36.06], [5.71, -8.09, 34.35], [6.28, -10.07, 33.5], [7.0, -8.84, 31.8], [7.56, -10.82, 30.95], [8.27, -9.58, 29.22], [6.29, -10.07, 28.55], [4.28, -10.56, 39.44], [4.85, -12.54, 38.6], [5.56, -11.31, 36.92], [6.13, -13.28, 36.06], [4.28, -10.56, 34.35], [4.85, -12.54, 33.5], [5.57, -11.31, 31.8], [6.14, -13.28, 30.95], [6.85, -12.05, 29.19], [4.85, -12.55, 28.55], [1.71, -9.08, 39.44], [2.28, -11.06, 38.6], [2.99, -9.82, 36.92], [3.57, -11.8, 36.06], [1.71, -9.08, 34.35], [2.29, -11.06, 33.5], [3.0, -9.82, 31.8], [3.57, -11.8, 30.95], [4.29, -10.56, 29.21], [2.29, -11.06, 28.55], [-0.86, -7.59, 39.44], [-0.29, -9.58, 38.6], [0.43, -8.34, 36.92], [1.0, -10.32, 36.06], [-0.86, -7.6, 34.35], [-0.28, -9.58, 33.5], [0.43, -8.34, 31.8], [1.0, -10.32, 30.95], [1.71, -9.08, 29.23], [-0.28, -9.58, 28.55], [6.85, -12.04, 39.44], [7.42, -14.02, 38.6], [8.13, -12.79, 36.92], [-1.57, -8.83, 36.06], [6.85, -12.05, 34.35], [7.42, -14.03, 33.5], [8.14, -12.79, 31.8], [-1.57, -8.84, 30.94], [-0.86, -7.6, 29.2], [7.41, -14.03, 28.56], [4.57, -4.13, 39.44], [5.14, -6.12, 38.6], [5.85, -4.88, 36.92], [6.42, -6.86, 36.06], [4.57, -4.14, 34.35], [5.14, -6.12, 33.5], [5.85, -4.88, 31.8], [6.42, -6.86, 30.95], [7.14, -5.62, 29.23], [5.15, -6.11, 28.56], [2.0, -2.65, 39.44], [2.57, -4.63, 38.6], [3.28, -3.4, 36.92], [3.85, -5.37, 36.06], [2.0, -2.66, 34.35], [2.57, -4.63, 33.5], [3.29, -3.4, 31.8], [3.85, -5.38, 30.94], [4.56, -4.14, 29.21], [2.57, -4.63, 28.56], [9.7, -7.1, 39.44], [-0.0, -3.15, 38.6], [0.71, -1.91, 36.92], [1.28, -3.89, 36.06], [9.7, -7.1, 34.35], [0.0, -3.15, 33.5], [0.72, -1.92, 31.8], [1.29, -3.89, 30.95], [2.0, -2.65, 29.19], [-0.0, -3.15, 28.55], [7.14, -5.62, 39.44], [7.71, -7.6, 38.6], [8.42, -6.36, 36.92], [8.99, -8.34, 36.06], [7.13, -5.62, 34.35], [7.71, -7.6, 33.5], [8.42, -6.36, 31.8], [8.99, -8.34, 30.95], [9.71, -7.1, 29.2], [7.71, -7.6, 28.55]], "relaxed_positions_A": [[5.01, -3.04, 6.64], [3.47, -3.93, 8.59], [6.78, -3.99, 8.48], [5.14, -10.87, 9.58], [5.12, -4.95, 9.73], [3.45, -11.85, 10.87], [3.39, -5.95, 10.82], [5.14, -12.85, 12.92], [3.42, -3.95, 12.92], [5.14, -4.94, 15.02], [5.14, -10.88, 15.02], [3.42, -5.93, 16.15], [3.42, -11.86, 16.15], [5.14, -12.85, 17.28], [3.42, -3.95, 17.28], [5.14, -10.88, 19.39], [5.14, -4.94, 19.39], [5.11, -2.98, 21.43], [6.88, -11.85, 21.48], [3.42, -3.96, 22.68], [5.14, -12.85, 22.55], [5.09, -10.9, 23.63], [5.19, -4.91, 23.72], [3.53, -11.82, 25.66], [1.58, -8.97, 6.64], [0.04, -9.86, 8.59], [3.36, -9.92, 8.48], [3.43, -7.9, 9.58], [3.41, -1.98, 9.73], [1.73, -8.88, 10.87], [1.67, -2.98, 10.82], [3.42, -9.89, 12.92], [0.0, -9.89, 12.92], [3.42, -1.98, 15.02], [3.42, -7.91, 15.02], [1.71, -2.97, 16.15], [1.71, -8.9, 16.15], [3.42, -9.89, 17.28], [0.0, -9.89, 17.28], [3.42, -7.91, 19.39], [1.71, -10.88, 19.39], [1.69, -8.91, 21.43], [5.17, -8.88, 21.48], [1.7, -0.99, 22.69], [3.43, -9.88, 22.56], [3.38, -7.94, 23.63], [1.77, -10.84, 23.72], [1.81, -8.85, 25.69], [-0.13, -6.01, 6.64], [8.6, -12.82, 8.59], [1.65, -6.96, 8.48], [1.72, -4.94, 9.58], [-0.01, -7.91, 9.73], [0.02, -5.92, 10.87], [10.24, -5.95, 10.82], [1.71, -6.92, 12.92], [8.56, -12.85, 12.92], [0.0, -7.91, 15.02], [1.71, -4.94, 15.02], [-1.71, -8.9, 16.15], [0.0, -5.93, 16.15], [1.71, -6.92, 17.28], [8.56, -12.85, 17.28], [1.71, -4.94, 19.39], [0.0, -7.91, 19.39], [-0.02, -5.95, 21.43], [3.46, -5.92, 21.48], [8.55, -12.86, 22.69], [1.72, -6.92, 22.56], [1.67, -4.97, 23.62], [0.06, -7.88, 23.72], [0.13, -5.86, 25.67], [8.43, -8.97, 6.64], [6.89, -9.86, 8.59], [-0.07, -3.99, 8.48], [0.01, -1.97, 9.58], [8.55, -10.88, 9.73], [8.58, -8.88, 10.87], [6.81, -11.88, 10.82], [0.0, -3.95, 12.92], [6.85, -9.89, 12.92], [8.56, -10.88, 15.02], [0.0, -1.98, 15.02], [6.85, -11.86, 16.15], [8.56, -8.9, 16.15], [0.0, -3.95, 17.28], [6.85, -9.89, 17.28], [0.0, -1.98, 19.39], [8.56, -10.88, 19.39], [8.54, -8.91, 21.43], [1.74, -2.95, 21.48], [6.84, -9.89, 22.68], [0.01, -3.95, 22.55], [-0.05, -2.01, 23.63], [8.62, -10.84, 23.72], [8.65, -8.86, 25.68], [6.72, -6.01, 6.64], [5.18, -6.89, 8.59], [8.5, -6.96, 8.48], [6.85, -13.84, 9.58], [6.84, -7.91, 9.73], [6.87, -5.92, 10.87], [5.1, -8.92, 10.82], [8.56, -6.92, 12.92], [5.14, -6.92, 12.92], [6.85, -7.91, 15.02], [8.56, -4.94, 15.02], [5.14, -8.9, 16.15], [6.85, -5.93, 16.15], [8.56, -6.92, 17.28], [5.14, -6.92, 17.28], [6.85, -13.84, 19.39], [6.85, -7.91, 19.39], [6.83, -5.95, 21.43], [-1.68, -8.88, 21.48], [5.13, -6.93, 22.69], [8.57, -6.92, 22.56], [8.51, -4.97, 23.63], [6.91, -7.88, 23.72], [6.97, -5.87, 25.69], [3.14, -6.6, 39.46], [3.71, -8.59, 38.62], [4.42, -7.35, 36.93], [4.99, -9.33, 36.07], [3.14, -6.61, 34.37], [3.71, -8.59, 33.52], [4.42, -7.35, 31.8], [5.0, -9.33, 30.96], [5.71, -8.09, 29.21], [3.71, -8.59, 28.58], [0.57, -5.12, 39.46], [1.14, -7.1, 38.62], [1.85, -5.87, 36.93], [2.42, -7.84, 36.07], [0.57, -5.13, 34.37], [1.14, -7.1, 33.52], [1.86, -5.87, 31.81], [2.43, -7.84, 30.96], [3.14, -6.61, 29.21], [1.14, -7.11, 28.57], [8.28, -9.57, 39.46], [8.85, -11.55, 38.62], [-0.72, -4.38, 36.93], [-0.15, -6.36, 36.07], [8.27, -9.58, 34.37], [8.85, -11.55, 33.52], [-0.71, -4.39, 31.81], [-0.14, -6.36, 30.96], [0.58, -5.12, 29.23], [8.85, -11.55, 28.58], [5.71, -8.09, 39.46], [6.28, -10.07, 38.62], [6.99, -8.83, 36.93], [7.56, -10.81, 36.07], [5.71, -8.09, 34.37], [6.28, -10.07, 33.52], [6.99, -8.83, 31.81], [7.56, -10.81, 30.96], [8.27, -9.58, 29.23], [6.28, -10.07, 28.59], [4.28, -10.56, 39.46], [4.85, -12.54, 38.62], [5.56, -11.3, 36.93], [6.13, -13.28, 36.07], [4.28, -10.56, 34.37], [4.85, -12.54, 33.52], [5.57, -11.31, 31.8], [6.14, -13.28, 30.96], [6.85, -12.05, 29.2], [4.85, -12.55, 28.57], [1.71, -9.08, 39.46], [2.28, -11.06, 38.62], [2.99, -9.82, 36.93], [3.56, -11.8, 36.07], [1.71, -9.08, 34.37], [2.29, -11.06, 33.52], [3.0, -9.82, 31.81], [3.57, -11.8, 30.96], [4.29, -10.56, 29.22], [2.29, -11.05, 28.58], [-0.86, -7.59, 39.46], [-0.29, -9.58, 38.62], [0.42, -8.34, 36.93], [1.0, -10.32, 36.07], [-0.86, -7.6, 34.37], [-0.28, -9.58, 33.52], [0.43, -8.34, 31.81], [1.0, -10.32, 30.96], [1.71, -9.08, 29.24], [-0.28, -9.57, 28.59], [6.85, -12.04, 39.46], [7.42, -14.02, 38.62], [8.13, -12.79, 36.93], [-1.57, -8.83, 36.07], [6.85, -12.05, 34.37], [7.42, -14.03, 33.52], [8.13, -12.79, 31.8], [-1.57, -8.83, 30.96], [-0.86, -7.6, 29.21], [7.42, -14.03, 28.59], [4.57, -4.13, 39.46], [5.14, -6.11, 38.62], [5.85, -4.88, 36.93], [6.42, -6.86, 36.07], [4.56, -4.14, 34.37], [5.14, -6.12, 33.52], [5.85, -4.88, 31.81], [6.42, -6.86, 30.96], [7.14, -5.62, 29.24], [5.14, -6.11, 28.58], [2.0, -2.65, 39.46], [2.57, -4.63, 38.62], [3.28, -3.4, 36.93], [3.85, -5.37, 36.07], [2.0, -2.66, 34.37], [2.57, -4.63, 33.52], [3.28, -3.4, 31.8], [3.85, -5.38, 30.96], [4.56, -4.14, 29.22], [2.57, -4.63, 28.59], [9.7, -7.1, 39.46], [-0.0, -3.15, 38.62], [0.71, -1.91, 36.93], [1.28, -3.89, 36.07], [9.7, -7.1, 34.37], [0.0, -3.15, 33.52], [0.72, -1.91, 31.8], [1.29, -3.89, 30.96], [2.0, -2.66, 29.2], [-0.0, -3.16, 28.58], [7.13, -5.62, 39.46], [7.7, -7.6, 38.62], [8.42, -6.36, 36.93], [8.99, -8.34, 36.07], [7.13, -5.62, 34.37], [7.71, -7.6, 33.52], [8.42, -6.36, 31.81], [8.99, -8.34, 30.96], [9.71, -7.1, 29.21], [7.71, -7.6, 28.57]], "largest_force_eV_per_A": 0.021}, "notes_on_the_results": {"known_limit": "Against measurements of liquid metals on crystals with a gap, this method's works of separation did worse than predicting no change. They are those of ideal, clean faces, and can be many times the measured ones, above all on diamond, SiC and nitrides. Where our DFT code holds a lanthanide's 4f shell in the core, it uses pslibrary's PAW files with an added f projector. That projector was set by agreement with VASP, so a repeat in VASP isn't wholly independent. ", "warnings": ["Alone, the slab of RbErO₂ has states deep in its gap, as a face that isn't fully reconstructed does. Its bare levels, the dipole and the work may therefore be far from a real surface's."]}, "run_times": ["structure search with the learned potential PET-MAD and D3 (240 atoms): 362 s on 16 vCPUs (AMD EPYC).", "r²SCAN+rVV10 potentials and edges of a bulk crystal in our DFT code (4 atoms): 5 s on 16 vCPUs (AMD EPYC).", "HSE06 band edges of a bulk crystal in our DFT code (4 atoms): 30 s on 16 vCPUs (Intel Xeon).", "r²SCAN+rVV10 relaxation of a slab in our DFT code, 3 runs (120 to 240 atoms): 71 to 1,201 s each on 16 vCPUs (AMD EPYC).", "r²SCAN+rVV10 single point of a slab in our DFT code (240 atoms): 845 s on 60 vCPUs (AMD EPYC).", "r²SCAN+rVV10 single point of a slab in our DFT code, 2 runs (120 atoms): 104 to 173 s each on 16 vCPUs (AMD EPYC, Intel Xeon)."]}